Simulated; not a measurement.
{"material": "Fm-3m Co₂FeAl(110) on P4mm BaTiO₃(110)", "family": "metals on semiconductors and insulators", "design": {"substrate": "BaTiO3", "film": "Co2FeAl", "fit": 1}, "method": "One abrupt interface between two stoichiometric slabs in vacuum, at 0 K, with the film strained to the substrate. Indices are on the axes of each space group's standard setting. Each crystal was relaxed beforehand in r²SCAN+rVV10 in VASP. The learned potential PET-MAD ranked its faces and endings, and with D3 chose the arrangement, and but for magnetic metals and some other magnets set the film's thinning and inner displacements and each slab's far face, which DFT holds as they are. r²SCAN+rVV10 in our DFT code (PAW, 480 eV, dipole correction) relaxed up to 6 Å on each side of the interface, and the same atoms of each slab alone, for up to three pairs of endings. The values are those of the pair with the highest work of separation less the cost of its two cuts, which is the potential's less what the bare slabs gain in DFT. Band edges are those of the unstrained bulk crystals in HSE06, plus any spin–orbit shift from r²SCAN in VASP, lined up by the atoms' potentials in each slab's middle, and followed to the interface along any field there.", "check_against_measurements": {"summary": "The barriers were compared with published measurements on 249 pairs, whatever face was measured and with a pair's two barriers related by its measured gap, and were 0.45 eV off for electrons and 0.53 for holes (root mean square), with the largest misses on wide gaps. Their differences between two substrates under one metal beat predicting none, though for electrons only narrowly without the gaps of over 5 eV, but those between two metals on one substrate didn't: they were 0.44 eV off against 0.38, though 70% of those measured at 0.2 eV or more had the right sign. The works were compared with those of 62 pairs, mostly from liquid drops on ceramics or glass and then raised by 28% (the median by which the solid metals' calculated surface energies exceed their liquids' measured surface tensions), and were 0.76 J/m² too high on average, most of all on nitrides, SiC and diamond, and their differences were worse than predicting none (1.04 against 0.54 J/m²). The dipole is unchecked. Where two metals' barriers were calculated to differ by 0.65 eV or more, the measured difference was typically a third of that, so a ranking of metals is the calculation's, and may not hold in real contacts. The 25 electron barriers that were calculated at 0.6 eV or less, with 1.5 eV or more for holes, were 0.5 eV too low on average. About a fifth of the library was added after this comparison: most of its magnets, ordered alloys and semimetals, every crystal of over 24 atoms, and those with Pr, Nd or a noble gas. Eleven electron barriers with those metals, seven of them Cr's, were then 0.77 eV off, or 0.43 without Cr on BN, which was 2.2 eV too low. Three more were stopped unfinished.", "properties": {"electron barrier": {"bar": "missed, with an error in a change of substrate of 0.63 eV, against a bar of 0.40 and 1.31 for predicting no change", "least_change_taken_as_resolved": "0.65 eV"}, "hole barrier": {"bar": "missed, with an error in a change of substrate of 0.80 eV, against a bar of 0.40 and 1.71 for predicting no change", "least_change_taken_as_resolved": "0.8 eV"}}, "failed": {"a barrier's change between two metals on one substrate": "an error of 0.44 eV, against a bar of 0.40 and 0.38 for predicting no change", "work of separation": "an error in a change of 1.04 J/m², against a bar of 0.45 and 0.54 for predicting no change"}}, "known_limit": "Against measurements of liquid metals on crystals with a gap, this method's works of separation did worse than predicting no change. They are those of ideal, clean faces, and can be many times the measured ones, above all on diamond, SiC and nitrides.", "warnings": ["Nothing tests how far the two crystals would react in time, or whether this interface could be grown. Other faces, endings or oxygen contents can give very different values."], "caution": "Some of these results are doubtful; see the notes after them.", "substrate": {"formula": "BaTiO3", "space_group": "P4mm", "lattice_lengths_A": [3.976, 3.976, 4.038], "face": "(110)", "cells_in_the_ending": 1, "outer_planes_before_relaxing": "O, BaTiO at 1.4 Å, O₂ at 2.8 Å (the cut goes through a plane of O₂, and leaves it partly filled, with O)", "on_the_relaxed_bare_face": "each element's outermost atom lies at a depth of 0.0 Å for O, 1.0 Å for Ba and 1.2 Å for Ti", "hse06_gap_eV": 3.28, "r2scan_rvv10_gap_without_spin_orbit_coupling_eV": 2.21, "spin_orbit_coupling_included": true, "bare_ionisation_energy_eV": 6.91, "bare_electron_affinity_eV": 3.62}, "film": {"formula": "Co2FeAl", "space_group": "Fm-3m", "lattice_lengths_A": [5.644, 5.644, 5.644], "face": "(110)", "cells_in_the_ending": 1, "outer_planes_before_relaxing": "Co₂FeAl, Co₂FeAl at 2.0 Å", "on_the_relaxed_bare_face": "each element's outermost atom lies at a depth of 0.0 Å for Al, 0.1 Å for Co and 0.1 Å for Fe", "note": "The lattice lengths are the unstrained crystal's, and the bare levels the strained film's.", "bare_work_function_eV": 4.84}, "fit": "1 cell of Co₂FeAl(110) on 1 of BaTiO₃(110), with [1-10] along [001], in 22.7 Å² and 59 atoms; the film is strained by +1.2% and −0.4% in the plane and −0.4% along its normal", "values": {"electron_barrier_eV": 0.08, "hole_barrier_eV": 3.2, "work_of_separation_J_per_m2": 1.19, "shortest_distance_across_A": 1.89, "interface_dipole_eV": 1.13}, "standard_errors": {"electron_barrier_eV": 0.2, "hole_barrier_eV": 0.2, "interface_dipole_eV": 0.2}, "definitions": {"electron_barrier_eV": "The substrate's conduction edge less the Fermi level.", "hole_barrier_eV": "The Fermi level less the substrate's valence edge.", "work_of_separation_J_per_m2": "The energy to part the interface into two relaxed slabs, with the film still strained.", "shortest_distance_across_A": "The shortest distance between an atom of the substrate and one of the film.", "interface_dipole_eV": "How far joining raises the film's levels against the substrate's, from where a common vacuum level puts them.", "standard_errors": "Rough allowances for tied endings, a field in a slab, charge in r²SCAN's bands or a semimetal's gap on the k-mesh. They aren't statistical, and leave out the method's own error."}, "search": ["the learned potential PET-MAD, with D3's dispersion, relaxed 32 placings, and has a work of separation of 1.75 J/m² for this one", "BaTiO₃ ends, before relaxing and in one cell of its face, in O, BaTiO at 1.4 Å, O₂ at 2.8 Å (the cut goes through a plane of O₂, and leaves it partly filled, with O)", "Co₂FeAl ends, before relaxing and in one cell of its face, in Co₂FeAl, Co₂FeAl at 2.0 Å", "the potential has no spin, and was given Ni in place of Co and Cr in place of Fe", "in the search, ferromagnetic Co₂FeAl kept its bulk's structure throughout"], "other_endings": [], "bonding": "shortest distance across 1.89 Å (Fe–O, the film's atom first); contacts within 1.17 times their covalent radii and 0.7 Å of both atoms' shortest: Fe–O 4.4 per nm² at 1.89 Å, Co–Ba 4.4 per nm² at 3.17 Å", "structure": {"cell_A": [[4.038, 0.0, 0.0], [0.0, 5.623, 0.0], [0.0, 0.0, 44.8]], "symbols": "O Ba Ti O O O Ba Ti O O O Ba Ti O O O Ba Ti O O O Ba Ti O O O Ba Ti O O O Ba Ti O O Co Co Fe Al Co Co Fe Al Co Co Fe Al Co Co Fe Al Co Co Fe Al Co Co Fe Al", "substrate_atoms": 35, "positions_from_the_learned_potential_A": [[1.97, 1.4, 6.84], [4.04, 5.62, 7.87], [2.06, 2.59, 8.11], [3.96, 2.93, 8.03], [1.96, 4.35, 9.35], [1.98, 1.46, 9.52], [0.02, 2.79, 10.86], [2.1, 5.54, 10.82], [3.95, 5.61, 10.82], [1.97, 1.41, 12.25], [1.97, 4.22, 12.25], [0.01, 0.0, 13.65], [2.09, 2.81, 13.65], [3.95, 2.81, 13.65], [1.97, 4.22, 15.06], [1.97, 1.41, 15.06], [0.01, 2.81, 16.46], [2.09, 0.0, 16.46], [3.95, 0.0, 16.46], [1.97, 1.41, 17.87], [1.97, 4.22, 17.87], [0.01, 0.0, 19.28], [2.09, 2.81, 19.28], [3.95, 2.81, 19.28], [1.98, 4.24, 20.74], [1.97, 1.43, 20.71], [0.02, 2.83, 22.07], [2.09, 5.61, 22.08], [3.94, 0.03, 22.13], [1.97, 1.49, 23.48], [1.95, 4.36, 23.61], [4.03, 0.07, 25.02], [2.09, 2.76, 24.79], [3.94, 2.93, 24.87], [1.95, 1.54, 26.21], [1.95, 2.94, 37.96], [1.95, 0.13, 37.96], [3.97, 4.34, 37.96], [3.97, 1.53, 37.96], [3.97, 0.13, 35.97], [3.97, 2.94, 35.97], [1.95, 1.53, 35.97], [1.95, 4.34, 35.97], [1.95, 2.94, 33.98], [1.95, 0.13, 33.98], [3.97, 4.34, 33.98], [3.97, 1.53, 33.98], [3.97, 0.13, 32.0], [3.97, 2.94, 32.0], [1.95, 1.53, 32.0], [1.95, 4.34, 32.0], [1.95, 2.94, 30.01], [1.95, 0.13, 30.01], [3.97, 4.34, 30.01], [3.97, 1.53, 30.01], [3.97, 0.13, 28.02], [3.97, 2.94, 28.02], [1.95, 1.53, 28.02], [1.95, 4.34, 28.02]], "relaxed_positions_A": [[1.97, 1.4, 6.84], [4.04, 5.62, 7.87], [2.06, 2.59, 8.11], [3.96, 2.93, 8.03], [1.96, 4.35, 9.35], [1.98, 1.46, 9.52], [0.02, 2.79, 10.86], [2.1, 5.54, 10.82], [3.95, 5.61, 10.82], [1.97, 1.41, 12.25], [1.97, 4.22, 12.25], [0.01, 0.0, 13.65], [2.09, 2.81, 13.65], [3.95, 2.81, 13.65], [1.97, 4.22, 15.06], [1.97, 1.41, 15.06], [0.01, 2.81, 16.46], [2.09, 0.0, 16.46], [3.95, 0.0, 16.46], [1.97, 1.41, 17.87], [1.97, 4.22, 17.87], [0.01, 0.0, 19.28], [2.09, 2.81, 19.28], [3.95, 2.81, 19.28], [1.98, 4.23, 20.73], [1.97, 1.42, 20.68], [0.01, 2.83, 22.07], [2.09, 5.61, 22.08], [3.94, 0.03, 22.11], [1.98, 1.51, 23.43], [1.95, 4.37, 23.6], [4.03, 0.04, 25.01], [2.08, 2.73, 24.79], [3.94, 2.92, 24.86], [1.95, 1.47, 26.11], [1.95, 2.96, 38.03], [1.95, 0.14, 38.03], [3.97, 4.36, 38.03], [3.97, 1.55, 38.03], [3.97, 0.14, 36.04], [3.97, 2.96, 36.04], [1.95, 1.55, 36.04], [1.95, 4.36, 36.04], [1.95, 2.96, 34.05], [1.95, 0.14, 34.05], [3.97, 4.36, 34.05], [3.97, 1.55, 34.05], [3.97, 0.15, 32.06], [3.97, 2.95, 32.07], [1.95, 1.55, 32.06], [1.95, 4.36, 32.05], [1.95, 2.94, 30.04], [1.95, 0.16, 30.06], [3.97, 4.35, 30.07], [3.97, 1.57, 30.07], [3.97, 0.13, 28.17], [3.97, 2.97, 28.05], [1.95, 1.54, 27.99], [1.95, 4.37, 28.09]], "largest_force_eV_per_A": 0.04}, "notes_on_the_results": {"warnings": ["BaTiO₃'s bare levels, and so the dipole, are those of its partly filled plane, and may be far from a real surface's. So may the line-up, where the crystals hardly bond.", "The Fermi level has reached r²SCAN's own conduction band, whose carriers hold it back, so the barriers are less sure. The edges are read just behind the relaxed atoms."]}, "run_times": ["structure search with the learned potential PET-MAD and D3 (59 atoms): 195 s on 16 vCPUs (AMD EPYC).", "r²SCAN+rVV10 potentials and edges of a bulk crystal in our DFT code (5 atoms): 7 s on 16 vCPUs (Intel Xeon).", "HSE06 band edges of a bulk crystal in our DFT code (5 atoms): 14 s on 16 vCPUs (Intel Xeon).", "r²SCAN+rVV10 relaxation of a slab in our DFT code, 3 runs (24 to 59 atoms): 45 to 790 s each on 16 vCPUs (AMD EPYC, Intel Xeon).", "r²SCAN+rVV10 single point of a slab in our DFT code, 3 runs (24 to 59 atoms): 42 to 241 s each on 16 vCPUs (Intel Xeon)."]}